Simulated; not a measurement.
{"property": "how strain changes a point defect's energies", "host": "bixbyite Sc2O3", "formula": "Sc2O3", "defect": "F on a site of O", "symbol": "F_O", "method": "Plane-wave PAW DFT, in a supercell of 160 sites with one k-point away from Γ, Gaussian smearing of 0.01 eV and no symmetry, at 0 K and without vibrations, dispersion or spin–orbit coupling. Each charge starts from its own lowest site, structure and spin, which a search of many sites, rebonded shapes and random moves had found in r²SCAN and HSE06, without strain and with an older build. HSE06 relaxed the atoms to 0.005 eV/Å without strain, and to 0.01 at each strain of the series. DD-r²SCAN and r²SCAN each moved the atoms again, without strain. Each method has its own lattice and elastic constants, and its cutoff's middle is 510 eV in HSE06, 570 eV in DD-r²SCAN and 570 eV in r²SCAN. DD-r²SCAN is a dielectric-dependent global hybrid on r²SCAN, whose 23.5% of exact exchange is the inverse of r²SCAN's optical permittivity. Each relaxed cell was searched for lower electronic states, with an open shell's net spin held. A strained one starts from the unstrained structure and magnetic order, so another form may come lower under strain. Dipoles come from the stress less the perfect supercell's, averaged over the defect's own symmetry. Charged formation energies have Kumagai and Oba's correction, with r²SCAN's static permittivity and its slope in the strain. Their dipoles take the band edge's own slope, in place of the program's estimated offset.", "known_error": "Against measurements, and as a share of their mean size, HSE06 missed the volumes of 12 dopants in Si, Ge, GaAs and diamond by 20% on average, the pressure shifts of 16 levels in Si, Ge, GaAs and InP by 19%, and the traceless dipoles of 6 defects in Si and diamond by 26%, with every clear sign right. Most of those levels' shifts are largely the band's own. No other host was checked, and so no oxide or nitride.", "definitions": "Strain and stress are positive in tension. The conventional cell's a lies along x and its b in the plane of x and y, and tensors are listed as xx, yy, zz, yz, xz and xy. The elastic dipole is minus the formation energy's slope in the strain, with the atoms' chemical potentials fixed. The relaxation volume is that energy's slope in the pressure, where 1 Å³ is 6.24 meV/GPa. It's the crystal's change of volume at a fixed number of sites. An atom's listed neighbours are only its nearest, and may leave out bonds that are over about a tenth longer. A charged defect's values depend on where its electrons go, and have the Fermi level tied to the valence band's top unless they name the conduction band. Where a strain splits either edge, dipoles and slopes take its mean, while the series takes the highest valence state and the lowest conduction one. Under biaxial strain the crystal is a film on the named plane with a free face, and under uniaxial stress a bar along the named direction with free sides, both by linear elasticity. Slopes are for the printed orientation under each equivalent plane or direction. The series takes at each sign the one that lowers the energy most, as if the defect could turn. Each charge is oriented and turned by itself, so the difference of two charges' printed slopes needn't be a level's. The values hold only for the printed form and its copies under the host's symmetry. Any form on an unlike site or along an unlike bond wasn't strained, though it can lie close in energy and have slopes of the other sign.", "notes": ["All the methods share a supercell and k-point that needn't have the host's symmetry. Where an unpaired electron has nearly equal orbitals to choose from, that can pick one or turn the dipole."], "host_crystal": {"space_group": "Ia-3", "a_b_c_Å": {"HSE06": [9.825, 9.825, 9.825], "DD-r²SCAN": [9.799, 9.799, 9.799], "r²SCAN": [9.834, 9.834, 9.834]}, "volume_per_atom_Å3": {"HSE06": 11.85, "DD-r²SCAN": 11.76, "r²SCAN": 11.89}, "bulk_modulus_GPa": {"HSE06": 182, "DD-r²SCAN": 192, "r²SCAN": 182}, "elastic_constants_in_HSE06_GPa": {"C11": 292, "C12": 128, "C44": 95}, "band_gap_eV": {"HSE06": 5.71, "DD-r²SCAN": 6.73, "r²SCAN": 4.44}, "gap_under_pressure_meV_per_GPa": {"HSE06": 8.1, "DD-r²SCAN": 8.1, "r²SCAN": 8.3}, "dipole_to_add_per_unit_charge_for_the_conduction_band_in_HSE06_eV": [1.5, 1.5, 1.5, 0.0, 0.0, 0.0]}, "states": [{"charge": 1, "net_spin_μB": 0, "structure_in_HSE06": {"point_group_within_0.1_Å": "1", "in_words": "One F has 4 Sc at 2.18 to 2.31 Å, and lies on a site of O, which in the perfect crystal has 4 neighbours at a mean 2.12 Å.", "nearest_atoms_Å": ["F 0.00 0.00 0.00", "Sc -1.09 0.95 -1.62", "Sc 1.52 0.93 1.35", "Sc -0.70 -1.66 1.36", "Sc 1.49 -1.26 -1.24"]}, "Bader_charges_and_volumes_in_HSE06": "F -0.85 e and 12.6 Å³; the perfect host's O -1.43 e and 14.1 Å³; the perfect host's Sc +2.14 e and 8.4 Å³", "elastic_dipole_eV": {"HSE06": [1.3, 1.3, 1.9, -0.2, 0.3, 0.6], "DD-r²SCAN": [1.1, 1.1, 1.6, -0.1, 0.2, 0.7], "r²SCAN": [1.2, 1.2, 1.7, -0.1, 0.2, 0.7]}, "relaxation_volume_Å3": {"HSE06": 1.3, "DD-r²SCAN": 1.1, "r²SCAN": 1.2}, "relaxation_volume_with_the_Fermi_level_at_the_conduction_band_Å3": {"HSE06": 2.6, "DD-r²SCAN": 2.4, "r²SCAN": 2.5}, "slopes_of_the_formation_energy": {"meV_per_%_of_biaxial_strain": {"(0 0 1)": {"HSE06": -9, "DD-r²SCAN": -7, "r²SCAN": -8}, "(0 1 0), (1 0 0)": {"HSE06": -20, "DD-r²SCAN": -17, "r²SCAN": -19}}, "meV_per_%_of_strain_under_uniaxial_stress": {"[1 1 0], [1 0 1]": {"HSE06": -11, "DD-r²SCAN": -10, "r²SCAN": -11}, "[1 -1 0]": {"HSE06": 4, "DD-r²SCAN": 5, "r²SCAN": 5}, "[1 0 -1]": {"HSE06": -4, "DD-r²SCAN": -4, "r²SCAN": -4}, "[0 1 -1]": {"HSE06": -10, "DD-r²SCAN": -8, "r²SCAN": -9}, "[0 1 1]": {"HSE06": -5, "DD-r²SCAN": -5, "r²SCAN": -5}}}}, {"charge": 0, "net_spin_μB": 1, "structure_in_HSE06": {"point_group_within_0.04_Å": "1", "in_words": "One F has 3 Sc at 2.15 to 2.28 Å and 1 Sc at 2.51 Å, and lies on a site of O, which in the perfect crystal has 4 neighbours at a mean 2.12 Å. The host's other largest moves are Sc by 0.32 Å. The largest moments, in μB, are 0.30 on Sc.", "nearest_atoms_Å": ["F 0.00 0.00 0.00", "Sc -1.59 1.13 0.90", "Sc 1.38 -1.47 0.85", "Sc -1.18 -1.43 -1.32", "Sc 1.52 0.84 -1.81"]}, "Bader_charges_and_volumes_in_HSE06": "F -0.85 e and 12.9 Å³", "elastic_dipole_eV": {"HSE06": [4.7, 4.6, 3.8, 0.2, -0.8, 0.0], "DD-r²SCAN": [4.5, 4.6, 3.8, 0.2, -0.7, -0.1], "r²SCAN": [4.4, 4.2, 3.7, 0.3, -0.7, 0.1]}, "relaxation_volume_Å3": {"HSE06": 3.8, "DD-r²SCAN": 3.6, "r²SCAN": 3.6}, "slopes_of_the_formation_energy": {"meV_per_%_of_biaxial_strain": {"(0 0 1)": {"HSE06": -59, "DD-r²SCAN": -57, "r²SCAN": -54}, "(0 1 0)": {"HSE06": -45, "DD-r²SCAN": -43, "r²SCAN": -43}, "(1 0 0)": {"HSE06": -43, "DD-r²SCAN": -43, "r²SCAN": -39}}, "meV_per_%_of_strain_under_uniaxial_stress": {"[1 1 0], [1 -1 0]": {"HSE06": -22, "DD-r²SCAN": -22, "r²SCAN": -20}, "[1 0 -1]": {"HSE06": -27, "DD-r²SCAN": -25, "r²SCAN": -26}, "[1 0 1]": {"HSE06": -7, "DD-r²SCAN": -8, "r²SCAN": -7}, "[0 1 -1]": {"HSE06": -14, "DD-r²SCAN": -13, "r²SCAN": -11}, "[0 1 1]": {"HSE06": -19, "DD-r²SCAN": -20, "r²SCAN": -19}}}}, {"charge": -1, "net_spin_μB": 0, "structure_in_HSE06": {"point_group_within_0.1_Å": "1", "in_words": "One F has 3 Sc at 2.13 to 2.25 Å, and lies 0.16 Å from a site of O, which in the perfect crystal has 4 neighbours at a mean 2.12 Å. The host's other largest moves are Sc by 0.39 Å.", "nearest_atoms_Å": ["F 0.00 0.00 0.00", "Sc 1.16 -0.86 -1.57", "Sc -1.43 -0.80 1.41", "Sc -1.38 1.37 -1.14", "Sc 0.93 1.90 1.61"]}, "Bader_charges_and_volumes_in_HSE06": "F -0.85 e and 12.9 Å³", "elastic_dipole_eV": {"HSE06": [8.4, 7.7, 8.7, 1.8, 1.2, -0.5], "DD-r²SCAN": [8.4, 7.7, 8.6, 1.8, 1.2, -0.4], "r²SCAN": [7.9, 7.2, 8.1, 1.7, 1.1, -0.5]}, "relaxation_volume_Å3": {"HSE06": 7.3, "DD-r²SCAN": 6.9, "r²SCAN": 6.8}, "relaxation_volume_with_the_Fermi_level_at_the_conduction_band_Å3": {"HSE06": 6.0, "DD-r²SCAN": 5.6, "r²SCAN": 5.5}, "slopes_of_the_formation_energy": {"meV_per_%_of_biaxial_strain": {"(0 0 1)": {"HSE06": -86, "DD-r²SCAN": -84, "r²SCAN": -78}, "(0 1 0)": {"HSE06": -104, "DD-r²SCAN": -102, "r²SCAN": -95}, "(1 0 0)": {"HSE06": -90, "DD-r²SCAN": -88, "r²SCAN": -82}}, "meV_per_%_of_strain_under_uniaxial_stress": {"[1 1 0]": {"HSE06": -27, "DD-r²SCAN": -27, "r²SCAN": -24}, "[1 -1 0]": {"HSE06": -38, "DD-r²SCAN": -38, "r²SCAN": -36}, "[1 0 -1]": {"HSE06": -25, "DD-r²SCAN": -24, "r²SCAN": -22}, "[1 0 1]": {"HSE06": -54, "DD-r²SCAN": -54, "r²SCAN": -50}, "[0 1 -1]": {"HSE06": -12, "DD-r²SCAN": -11, "r²SCAN": -11}, "[0 1 1]": {"HSE06": -57, "DD-r²SCAN": -56, "r²SCAN": -52}}}}], "levels": [{"transition": "(+1/0)", "above_the_valence_band_eV": {"HSE06": 5.29, "DD-r²SCAN": 5.9, "r²SCAN": 4.42}, "growth_of_its_distance_from_the_valence_band_meV_per_GPa": {"HSE06": 16, "DD-r²SCAN": 16, "r²SCAN": 15}, "growth_of_its_distance_from_the_conduction_band_meV_per_GPa": {"HSE06": -8, "DD-r²SCAN": -8, "r²SCAN": -7}}, {"transition": "(0/-1)", "notes": ["In r²SCAN it lies outside the gap."], "above_the_valence_band_eV": {"HSE06": 5.37, "DD-r²SCAN": 6.05, "r²SCAN": 4.54}, "growth_of_its_distance_from_the_valence_band_meV_per_GPa": {"HSE06": 22, "DD-r²SCAN": 20, "r²SCAN": 20}, "growth_of_its_distance_from_the_conduction_band_meV_per_GPa": {"HSE06": -13, "DD-r²SCAN": -12, "r²SCAN": -12}}], "agreement_of_the_methods": "Each of the defect's volumes and slopes has 3 methods. Of the 29 that aren't close to zero, they agree on every sign, and their range is a median 9% of the largest size. They agree on the order of the charges' volumes.", "series_in_HSE06": {"hydrostatic_pressure": {"volume_change_%": [-1.5, 0.0, 1.5], "pressure_GPa": [2.83, 0.0, -2.64], "band_gap_eV": [5.734, 5.712, 5.69], "charge_+1": {"change_in_formation_energy_meV": [22, 0, -23], "the_same_at_the_conduction_band_meV": [43, 0, -45], "mean_distance_from_F_to_its_4_nearest_Sc_Å": [2.233, 2.246, 2.26]}, "charge_0": {"change_in_formation_energy_meV": [64, 0, -66], "mean_distance_from_F_to_its_3_nearest_Sc_Å": [2.197, 2.204, 2.212]}, "charge_-1": {"change_in_formation_energy_meV": [122, 0, -125], "mean_distance_from_F_to_its_3_nearest_Sc_Å": [2.175, 2.183, 2.19]}, "(+1/0)_above_the_valence_band_eV": [5.337, 5.294, 5.251], "(0/-1)_above_the_valence_band_eV": [5.429, 5.372, 5.314]}, "biaxial_strain_on_(0 0 1)_unless_another_is_named": {"strain_%": [-2.0, -1.0, 0.0, 1.0, 2.0], "stress_GPa": [-6.55, -3.17, 0.0, 2.97, 5.76], "volume_change_per_unit_strain": 1.13, "band_gap_eV": [5.673, 5.697, 5.712, 5.649, 5.582], "rise_of_the_valence_top_beyond_its_mean_slope_meV": [67, 31, 0, 46, 92], "charge_+1": {"plane": ["(0 0 1)", "(0 0 1)", null, "(0 1 0)", "(0 1 0)"], "change_in_formation_energy_meV": [77, 38, 0, 24, 43], "the_same_at_the_conduction_band_meV": [38, 23, 0, -40, -87], "mean_distance_from_F_to_its_4_nearest_Sc_Å": [2.23, 2.238, 2.246, 2.257, 2.269]}, "charge_0": {"plane": ["(1 0 0)", "(1 0 0)", null, "(0 0 1)", "(0 0 1)"], "change_in_formation_energy_meV": [82, 42, 0, -60, -124], "mean_distance_from_F_to_its_3_nearest_Sc_Å": [2.198, 2.201, 2.204, 2.205, 2.204]}, "charge_-1": {"plane": ["(0 0 1)", "(0 0 1)", null, "(0 1 0)", "(0 1 0)"], "change_in_formation_energy_meV": [97, 53, 0, -149, -300], "mean_distance_from_F_to_its_3_nearest_Sc_Å": [2.175, 2.179, 2.183, 2.185, 2.188]}, "(+1/0)_above_the_valence_band_eV": [5.299, 5.298, 5.294, 5.21, 5.127], "(0/-1)_above_the_valence_band_eV": [5.388, 5.383, 5.372, 5.283, 5.196]}, "uniaxial_stress_along_[1 1 0]_unless_another_is_named": {"strain_%": [-1.0, 0.0, 1.0], "stress_GPa": [-2.39, 0.0, 2.29], "volume_change_per_unit_strain": 0.43, "band_gap_eV": [5.704, 5.712, 5.688], "rise_of_the_valence_top_beyond_its_mean_slope_meV": [15, 0, 18], "charge_+1": {"direction": ["[1 -1 0]", null, "[1 1 0]"], "change_in_formation_energy_meV": [10, 0, 5], "the_same_at_the_conduction_band_meV": [1, 0, -19], "mean_distance_from_F_to_its_4_nearest_Sc_Å": [2.242, 2.246, 2.248]}, "charge_0": {"direction": ["[1 0 1]", null, "[1 0 -1]"], "change_in_formation_energy_meV": [6, 0, -28], "mean_distance_from_F_to_its_3_nearest_Sc_Å": [2.197, 2.204, 2.206]}, "charge_-1": {"direction": ["[0 1 -1]", null, "[0 1 1]"], "change_in_formation_energy_meV": [-4, 0, -74], "mean_distance_from_F_to_its_3_nearest_Sc_Å": [2.175, 2.183, 2.183]}, "(+1/0)_above_the_valence_band_eV": [5.29, 5.294, 5.26], "(0/-1)_above_the_valence_band_eV": [5.362, 5.372, 5.326]}}, "run_times": ["HSE06 relaxation and search for lower states of the perfect supercell, in the DFT code (160 atoms): 33 s on one H200.", "HSE06 relaxation and search for lower states, in the DFT code, 2 runs (160 atoms): 31 to 34 s each on one H200.", "HSE06 relaxations and searches for lower states under strain of the perfect supercell, in the DFT code, 10 runs (160 atoms): 60 to 115 s each on one H200.", "HSE06 relaxations and searches for lower states under strain, in the DFT code, 3 runs (160 atoms): 190 to 266 s each on one H200.", "HSE06 relaxation and search for lower states, in the DFT code (160 atoms): 41 s on one H100.", "DD-r²SCAN relaxation and search for lower states of the perfect supercell, in the DFT code (160 atoms): 51 s on one H200.", "DD-r²SCAN relaxation and search for lower states, in the DFT code, 3 runs (160 atoms): 47 to 67 s each on one H200.", "r²SCAN relaxation and search for lower states of the perfect supercell, in the DFT code (160 atoms): 311 s on 8 vCPUs (AMD EPYC).", "r²SCAN relaxation and search for lower states, in the DFT code, 3 runs (160 atoms): 222 to 546 s each on 8 vCPUs (AMD EPYC)."]}